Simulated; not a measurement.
{"title": "H dissolved in hexagonal VN, between its sites and at its vacancies", "series": ["H in conducting nitrides, at vacancies", "H in conducting nitrides, between the sites", "Light impurities in hexagonal VN, at N vacancies", "Light impurities in hexagonal VN, at V vacancies", "Light impurities in hexagonal VN, between the sites"], "method": "Plane-wave PAW DFT in VASP 6.6.1, in a neutral periodic cell of the ideal crystal, of fixed size, with no spin–orbit coupling. The supercells have no spin, though PBEsol tested the guest's main structures for a moment. The learned potentials PET-OMat-S 1.0 and PET-MAD-S 1.6 proposed structures and shaped the optimiser's steps, and give none of the values. r²SCAN relaxed them with quicker settings: a coarse 2×2×2 k-mesh, a smearing of 0.2 eV, a cutoff of 400 eV, and softer PAW datasets, some with fewer semicore shells. Those also gave the guest's force constants, by central differences with the host held still. Its final energies are single points at 500 eV, with the recommended or harder datasets, on a 6×5×5 mesh in the coarse mesh's density (Harris's energy), extrapolated from a smearing of 0.1 eV to none. For those each structure was given any symmetry that it had within 0.1 Å, and stretched to those datasets' lattice, which was relaxed at 800 eV. r²SCAN+rVV10, PBEsol and RPBE gave single points at those structures on the coarse mesh, stretched to each one's own lattice (for r²SCAN+rVV10 only to first order, by the pressure), and take r²SCAN's correction for the mesh and its force constants. Each relaxed its own gases and elements.", "search": "Each potential relaxed the guest from starts all over the crystal and within 2.8 Å of each vacancy, and shook the lowest forms. Forms with a neighbour of another element in the vacancy, and the guest at that neighbour's site, were also sought. r²SCAN screened the unlike low ones by single points, and relaxed the likeliest. A lower form can be missed, and the guest meets no other defect or guest. Twenty random cases were searched again, harder and from another seed but with the same potentials. They gave no lower interstitial, and one trap that was 0.04 eV lower. ", "definitions": "A solution energy is that of putting one guest atom in the crystal, in the lowest form found, and is positive where that costs energy. It's static unless it has the zero-point energies, of the guest and the gas alone. At a vacancy the guest may take the empty site or lie beside it, and the removed atom joins its own pure element (N₂ gas; body-centred cubic V), so those energies are lower in a crystal that is poor in that element, and the sites are not for one equilibrium. A binding energy is that gained when an interstitial guest meets a vacancy that is already there. A solubility is the guests per host atom in equilibrium with 1 bar of each named gas, for an ideal gas and guests that don't meet. Above about −2 it only says how far the guest's activity must fall for the solution to be dilute, and any compound that the guest forms with the host would cap it. Values at a temperature count the guest's own harmonic vibrations and its equivalent places, but not the host's vibrations, expansion, melting or changes of phase, which can be worth a decade or two. A relaxation volume is the defect's swelling of the crystal at a fixed shape: the rise in the cell's pressure times its volume, over the bulk modulus for an even scaling of the perfect crystal. A free crystal's can differ much where the crystal is anisotropic or its atoms shift under pressure, and a small one even in sign. The strain energy is roughly what the even swelling would release, and hasn't been taken off.", "known_errors": "We found no sound measurement for this sort of guest and host, so these values are unchecked. In tests, a still finer mesh moved solution and binding energies by up to 0.07 eV (6%) in eight cases, harder datasets at 600 eV by up to 0.04 eV (1%) in six, and a self-consistent density moved five solution energies by up to 0.03 eV (1%). Seventeen metals' vacancies were within 3% of a second program's. The fine mesh's own correction can be 0.6 eV (20 to 60%), so the other methods, which borrow it, aren't wholly independent. The cell's size wasn't tested. Relaxation volumes come from the coarse mesh, and were up to 12% off for five interstitials, and probably about 20% for copper's vacancy, though one doubtful test gave 50%.", "host": {"name": "hexagonal VN", "structure": "WC type", "space_group": "P-6m2 (187)", "r²SCAN lattice constants, Å": [2.731, 2.731, 2.638], "r²SCAN bulk modulus, under a uniform stretch with no relaxation, GPa": 360, "supercell": "128 sites, about 11 Å or more from their images", "formation energy, eV per atom": {"r²SCAN": -1.34, "r²SCAN+rVV10": -1.42, "PBEsol": -1.38, "RPBE": -0.97}, "r²SCAN mean Bader charges, e": {"V": 1.47, "N": -1.47}}, "forms": {"as an interstitial": {"solution energy, eV": {"from H₂ gas": {"static": {"r²SCAN": 0.91, "r²SCAN+rVV10": 0.88, "PBEsol": 0.81, "RPBE": 1.07}, "with zero-point energies": {"r²SCAN": 1.07, "r²SCAN+rVV10": 1.04, "PBEsol": 0.98, "RPBE": 1.24}}}, "agreement": "r²SCAN, r²SCAN+rVV10, PBEsol and RPBE put the static solution energy from H₂ gas from 0.81 to 1.07 eV, a spread of 29% of r²SCAN's value.", "log₁₀ of the solubility in this form": {"under H₂": {"100 °C": {"r²SCAN": -17.6, "r²SCAN+rVV10": -17.2, "PBEsol": -16.3, "RPBE": -19.8}, "400 °C": {"r²SCAN": -11.5, "r²SCAN+rVV10": -11.3, "PBEsol": -10.8, "RPBE": -12.7}, "800 °C": {"r²SCAN": -8.7, "r²SCAN+rVV10": -8.6, "PBEsol": -8.2, "RPBE": -9.5}}}, "r²SCAN's lowest form": {"form": "The guest lies 1.58 Å from the nearest site, which is one of V.", "guest's nearest atoms' distances, Å": {"V": [1.63, 1.63, 1.63], "N": [2.09, 2.09, 2.09, 2.09, 2.09, 2.09]}, "guest's Bader charge, e": -0.33, "guest's Bader volume, Å³": 2.8, "quanta of the guest's vibrations, meV": [88, 254, 254], "relaxation volume, Å³": 2.1, "strain energy of the fixed cell, eV": 0.0, "atoms around the guest (x y z from it, Å)": "V -1.41 -0.82 0.00; V 1.41 -0.82 0.00; V 0.00 1.63 0.00; N -1.39 0.80 1.34; N -1.39 0.80 -1.34; N 1.39 0.80 1.34; N 1.39 0.80 -1.34; N 0.00 -1.61 1.34; N 0.00 -1.61 -1.34; V -1.37 -0.79 2.64; V -1.37 -0.79 -2.64; V 1.37 -0.79 2.64; V 1.37 -0.79 -2.64; V 0.00 1.58 2.64; V 0.00 1.58 -2.64; V -2.74 1.58 0.00; V 2.74 1.58 0.00; V 0.00 -3.16 0.00; N 0.00 3.16 1.32; N 0.00 3.16 -1.32; N 2.74 -1.58 1.32; N 2.74 -1.58 -1.32"}}, "at the N vacancy": {"lone vacancy's formation energy, eV": {"r²SCAN": 3.84, "r²SCAN+rVV10": 4.07, "PBEsol": 3.89, "RPBE": 2.95}, "solution energy, with the making of the vacancy, eV": {"from H₂ gas": {"static": {"r²SCAN": 3.79, "r²SCAN+rVV10": 3.97, "PBEsol": 3.75, "RPBE": 3.13}, "with zero-point energies": {"r²SCAN": 3.83, "r²SCAN+rVV10": 4.0, "PBEsol": 3.79, "RPBE": 3.17}}}, "binding energy, eV": {"static": {"r²SCAN": 0.96, "r²SCAN+rVV10": 0.98, "PBEsol": 0.94, "RPBE": 0.89}, "with zero-point energies": {"r²SCAN": 1.09, "r²SCAN+rVV10": 1.11, "PBEsol": 1.07, "RPBE": 1.02}}, "agreement": "r²SCAN, r²SCAN+rVV10, PBEsol and RPBE put the static binding energy from 0.89 to 0.98 eV, a spread of 9% of r²SCAN's value.", "log₁₀ of the vacancies per host atom that would trap half of the guests": {"100 °C": {"r²SCAN": -15.0, "r²SCAN+rVV10": -15.3, "PBEsol": -14.8, "RPBE": -14.0}, "400 °C": {"r²SCAN": -8.5, "r²SCAN+rVV10": -8.7, "PBEsol": -8.4, "RPBE": -8.0}, "800 °C": {"r²SCAN": -5.6, "r²SCAN+rVV10": -5.7, "PBEsol": -5.5, "RPBE": -5.3}}, "in r²SCAN": {"form": "The guest is on a site of N, 0.0 Å from its centre.", "guest's nearest atoms' distances, Å": {"V": [2.1, 2.1, 2.1, 2.1, 2.1, 2.1], "N": [2.62, 2.62, 2.71, 2.71, 2.71, 2.71, 2.71, 2.71]}, "guest's Bader charge, e": -0.57, "guest's Bader volume, Å³": 5.3, "quanta of the guest's vibrations, meV": [110, 110, 122], "relaxation volume, Å³": 0.6, "strain energy of the fixed cell, eV": 0.0, "atoms around the guest (x y z from it, Å)": "V 0.00 -1.61 -1.35; V 0.00 -1.61 1.35; V -1.39 0.80 -1.35; V -1.39 0.80 1.35; V 1.39 0.80 -1.35; V 1.39 0.80 1.35; N 0.00 0.00 2.62; N 0.00 0.00 -2.62; N 2.71 0.01 0.00; N -2.71 0.01 0.00; N -1.36 2.35 0.00; N 1.36 2.35 0.00; N 1.35 -2.35 0.00; N -1.35 -2.35 0.00; V 2.73 -1.57 -1.32; V 2.73 -1.57 1.32; V -2.73 -1.57 -1.32; V -2.73 -1.57 1.32; V 0.00 3.15 -1.32; V 0.00 3.15 1.32"}}, "at the V vacancy": {"lone vacancy's formation energy, eV": {"r²SCAN": 4.61, "r²SCAN+rVV10": 4.8, "PBEsol": 4.78, "RPBE": 4.02}, "solution energy, with the making of the vacancy, eV": {"from H₂ gas": {"static": {"r²SCAN": 5.0, "r²SCAN+rVV10": 5.15, "PBEsol": 5.0, "RPBE": 4.55}, "with zero-point energies": {"r²SCAN": 5.15, "r²SCAN+rVV10": 5.3, "PBEsol": 5.16, "RPBE": 4.7}}}, "binding energy, eV": {"static": {"r²SCAN": 0.52, "r²SCAN+rVV10": 0.53, "PBEsol": 0.58, "RPBE": 0.54}, "with zero-point energies": {"r²SCAN": 0.53, "r²SCAN+rVV10": 0.55, "PBEsol": 0.59, "RPBE": 0.55}}, "agreement": "r²SCAN, r²SCAN+rVV10, PBEsol and RPBE put the static binding energy from 0.52 to 0.58 eV, a spread of 12% of r²SCAN's value.", "log₁₀ of the vacancies per host atom that would trap half of the guests": {"100 °C": {"r²SCAN": -8.3, "r²SCAN+rVV10": -8.5, "PBEsol": -9.1, "RPBE": -8.5}, "400 °C": {"r²SCAN": -5.1, "r²SCAN+rVV10": -5.2, "PBEsol": -5.6, "RPBE": -5.3}, "800 °C": {"r²SCAN": -3.7, "r²SCAN+rVV10": -3.7, "PBEsol": -4.0, "RPBE": -3.8}}, "in r²SCAN": {"form": "The guest lies 1.02 Å from the nearest site, which is one of N. Site with no atom of its own within 0.7 Å: V (1.1 Å from the guest).", "guest's nearest atoms' distances, Å": {"N": [1.05]}, "guest's Bader charge, e": 0.43, "guest's Bader volume, Å³": 2.2, "quanta of the guest's vibrations, meV": [82, 128, 363], "relaxation volume, Å³": -0.3, "strain energy of the fixed cell, eV": 0.0, "atoms around the guest (x y z from it, Å)": "N -0.80 -0.46 -0.51; V 0.65 0.38 -1.82; N 0.61 2.00 -0.59; N 2.04 -0.47 -0.59; V -2.16 0.34 0.82; V -0.79 -2.04 0.82; N -0.84 -0.49 2.16; V -2.12 0.36 -1.85; V -0.75 -2.02 -1.85; N -2.12 1.92 -0.51; N 0.61 -2.80 -0.51; V -0.73 2.72 0.79; V 1.99 -1.99 0.79; N 0.60 2.01 2.15; N 2.05 -0.48 2.15; N -0.74 -0.43 -3.16; V 0.61 0.35 3.31; V -0.75 2.73 -1.85; V 1.99 -2.01 -1.85; V 3.32 0.32 0.79; V 1.94 2.71 0.79"}}}, "run_times": ["a perfect crystal, relaxed in r²SCAN in VASP, 3 runs (1 to 2 atoms): 64 to 182 s each on 32 vCPUs (AMD EPYC, Intel Xeon).", "a perfect crystal, relaxed in PBEsol in VASP, 2 runs (1 to 2 atoms): 40 to 72 s each on 32 vCPUs (AMD EPYC).", "a perfect crystal, relaxed in RPBE in VASP, 2 runs (1 to 2 atoms): 37 to 84 s each on 32 vCPUs (AMD EPYC, Intel Xeon).", "a perfect crystal, relaxed in r²SCAN+rVV10 in VASP, 2 runs (1 to 2 atoms): 110 to 111 s each on 32 vCPUs (AMD EPYC).", "a reference gas, relaxed in r²SCAN in VASP, with its vibrations, 2 runs (2 atoms): 197 to 351 s each on 16 vCPUs (AMD EPYC).", "a reference gas, relaxed in PBEsol in VASP, with its vibrations, 2 runs (2 atoms): 131 to 195 s each on 16 vCPUs (AMD EPYC).", "a reference gas, relaxed in RPBE in VASP, with its vibrations, 2 runs (2 atoms): 90 to 185 s each on 16 vCPUs (AMD EPYC).", "a reference gas, relaxed in r²SCAN+rVV10 in VASP, with its vibrations, 2 runs (2 atoms): 550 to 1,448 s each on 16 vCPUs (AMD EPYC).", "single points in r²SCAN and r²SCAN+rVV10 in VASP, with Bader charges by critic2, and r²SCAN's levels on the fine mesh, 9 runs (127 to 129 atoms): 1,794 to 5,707 s each on 32 vCPUs (AMD EPYC, Intel Xeon).", "a PBEsol single point in VASP, on the coarse mesh, 9 runs (127 to 129 atoms): 598 to 1,083 s each on 16 vCPUs (AMD EPYC, Intel Xeon).", "a RPBE single point in VASP, on the coarse mesh, 9 runs (127 to 129 atoms): 799 to 1,095 s each on 16 vCPUs (AMD EPYC, Intel Xeon).", "a search for forms and paths with the learned potential PET-OMat-S 1.0, which only proposes structures (129 atoms): 760 s on 8 vCPUs (Intel Xeon).", "a search for forms and paths with the learned potential PET-MAD-S 1.6, which only proposes structures (129 atoms): 1,384 s on 8 vCPUs (Intel Xeon).", "the choice of the next runs, with any further paths from the learned potential PET-OMat-S 1.0, 6 runs: 1 to 3 s each on 4 vCPUs (AMD EPYC, Intel Xeon).", "a r²SCAN single point in VASP, to screen a proposed structure, 9 runs (128 to 129 atoms): 585 to 956 s each on 16 vCPUs (AMD EPYC, Intel Xeon).", "a r²SCAN relaxation in VASP, with the guest's force constants, 5 runs (128 to 129 atoms): 1,442 to 6,255 s each on 32 vCPUs (AMD EPYC, Intel Xeon).", "a r²SCAN search for a saddle in VASP, with the guest's force constants and a descent to its ends, 4 runs (129 atoms): 1,436 to 6,919 s each on 32 vCPUs (AMD EPYC).", "PBEsol single points in VASP, with and without spin, 4 runs (128 to 129 atoms): 1,615 to 2,310 s each on 16 vCPUs (AMD EPYC, Intel Xeon).", "a search for single sites' forms with the learned potential PET-MAD-S 1.6, which only proposes structures, 2 runs (127 atoms): 461 to 623 s each on 4 vCPUs (AMD EPYC).", "a search for single sites' forms with the learned potential PET-OMat-S 1.0, which only proposes structures, 2 runs (127 atoms): 341 to 528 s each on 4 vCPUs (AMD EPYC).", "a r²SCAN relaxation in VASP, 2 runs (127 atoms): 868 to 1,062 s each on 32 vCPUs (AMD EPYC).", "a search for the guest's forms at a vacancy with the learned potential PET-OMat-S 1.0, which only proposes structures, 4 runs (128 atoms): 128 to 200 s each on 8 vCPUs (AMD EPYC, Intel Xeon).", "a search for the guest's forms at a vacancy with the learned potential PET-MAD-S 1.6, which only proposes structures, 2 runs (128 atoms): 204 to 249 s each on 8 vCPUs (AMD EPYC, Intel Xeon)."]}